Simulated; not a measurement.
{"formula": "Sc2MgRh3", "space_group": "P-3m1", "property": "orbital make-up of the electronic states", "method": {"name": "r²SCAN, with Löwdin's projections of the states", "program": "our DFT code", "known_error": "In our tests on 61 crystals, our DFT code and VASP agreed within 0.05 eV on a centre and 1 point on a share nine times in ten, but another choice of orbitals often changes a share by 10 to 60% of itself, and typically moves a centre by 0.1 eV, or by 0.3 for an early metal's d and 0.7 for a metal's p."}, "notes": ["Our DFT code projects the states on free atoms' orbitals, made orthogonal by Löwdin's method, and our own script averages over energy, so counts and shares are approximate.", "A shell's centre is the mean energy of the middle 80% of its filled states, over all its element's atoms, and its marks are the means around their 10% and 90% points. Its count includes its share of the bonds, so a formally empty shell has one too.", "Energies are from the Fermi level, and states are counted down to −12 eV, or −17 for Sc 3d. A shell may have gaps between its marks, so its centre is a mean and needn't be a level. Weight in a distant band can pull a mark far out, and the centre too.", "Densities of states are of both spins, and are converged to about 5%, except beside narrow peaks and in dips. Those at the Fermi level are averaged over about 0.1 eV, so beside a steep edge they take in its tail.", "The d shell of Sc is wide enough to take in part of the neighbours' states, so its weight in the filled states and at the Fermi level can be too high."], "caution": "Some of these results are doubtful; see the notes after them.", "structure": {"cell": {"a": 4.491, "c": 5.459}, "sites": [["Sc", "2d", "1/3", "2/3", 0.3217], ["Mg", "1a", 0, 0, 0], ["Rh", "1b", 0, 0, 0.5], ["Rh", "2d", "1/3", "2/3", 0.8273]], "relaxed_in": "r²SCAN", "starting_structure": "a guess, made by putting other elements into another crystal's structure, and relaxing or resizing it with learned potentials"}, "values": {"filled_shells": {"Sc 3d": {"electrons_per_atom": 1.8, "centre_eV": -2.51, "lower_mark_eV": -4.0, "upper_mark_eV": -0.7}, "Rh 4d": {"electrons_per_atom": 8.6, "centre_eV": -2.44, "lower_mark_eV": -3.7, "upper_mark_eV": -1.2}}, "states_at_the_fermi_level_per_eV_per_atom": 0.26, "mean_states_per_eV_per_atom_in_ranges_from_the_fermi_level": {"−1.5 to 0 eV": 0.68, "−0.3 to 0 eV": 0.34, "0 to 0.3 eV": 0.28, "0 to 1.5 eV": 0.42}, "shares_at_the_fermi_level_percent": {"Sc 3d": 34, "Rh 4d": 25, "the rest": 41}, "states_at_the_fermi_level_per_eV_per_atom_of_its_element": {"Sc 3d": 0.26, "Rh 4d": 0.13}}, "ground_state": {"method": "r²SCAN", "program": "our DFT code", "energy_above_hull_meV_per_atom": 0, "magnetic_order": "none"}, "notes_on_the_results": {"notes": ["Within 1.5 eV of the Fermi level the density of states, per eV and atom and averaged over about 0.1 eV, is highest (1.59) at the lower end of that range. Within 1.5 eV of the Fermi level it is lowest (0.19) at +0.60 eV.", "The rest of the states lies in shells that aren't named, such as most elements' outer s, or in no orbital, as between the atoms. At the Fermi level it is so large that the named shells are a poor description. Most metals' empty p shells aren't projected on, so their neighbours' counts and shares take in part of that weight.", "The remaining notes are on the crystal's structure and ground state.", "Learned potentials relaxed some other structures of this formula and put them higher, and DFT didn't calculate them, so one may still be lower."]}, "run_times": {"this_property": ["Our DFT code, r²SCAN single point with density of states (6 atoms, 567 k-points, 3,468-point k-mesh for the density of states): 7 s on 16 vCPUs (AMD EPYC)."]}}